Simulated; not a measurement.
{"formula": "Fr2NaCmI6", "space_group": "Fm-3m", "property": "magnetic ground state among collinear orders", "method": {"name": "r²SCAN+rVV10", "program": "dft", "known_error": "On compounds of Ce, Yb and the actinides in our tests, it told rightly whether a magnet has a net moment or is an antiferromagnet in 29 of 41, and gave moments to 30 of 43 that have no magnetic order."}, "notes": ["The moments are spins alone, and a site's is that within a sphere whose radius is about 0.4 of its atom's shortest bond.", "The values with spin–orbit coupling rest on a further run, with no atom moved and the spins started along c. All the others leave it out.", "Nearly all the compounds of Cm and Fr from which the hull is built are copies of like elements' compounds, so a missing competing phase is likelier than usual.", "The gap of a halide in r²SCAN+rVV10 is typically 25 to 35% too narrow, by our tests.", "With spin–orbit coupling a gap in r²SCAN+rVV10 is usually too narrow, so it needn't be nearer the real one than the gap without."], "caution": "Some of these results are doubtful; see the notes after them.", "structure": {"cell": {"a": 12.227}, "sites": [["Fr", "8c", 0.25, 0.25, 0.25], ["Na", "4a", 0, 0, 0], ["Cm", "4b", 0.5, 0.5, 0.5], ["I", "24e", 0.2509, 0, 0]], "relaxed_in": "r²SCAN+rVV10", "starting_structure": "a guess, made by putting other elements into another crystal's structure, with its cell estimated from like compounds, by learned potentials and a fit to DFT's volumes"}, "values": {"magnetic_order": "ferromagnetic", "kind_of_order_is_decided_in_this_method": false, "net_moment_μB_per_formula_unit": 7.0, "magnetisation_T": 0.18, "site_moments_μB": {"Cm": 6.8}, "with_spin_orbit": {"sizes_of_spin_moments_μB": {"Cm": 6.64}, "net_spin_moment_μB_per_formula_unit": 6.84}, "without_it_on_the_same_k_points": {"sizes_of_spin_moments_μB": {"Cm": 6.8}, "net_spin_moment_μB_per_formula_unit": 7.0}, "list_of_orders": [{"order": "spins opposed in 2/3 of the Cm–Cm pairs at 8.65 Å", "energy_meV_per_magnetic_atom": -0.3}, {"order": "spins opposed in half of the Cm–Cm pairs at 8.65 Å", "energy_meV_per_magnetic_atom": -0.2}, {"order": "parallel spins", "energy_meV_per_magnetic_atom": 0}]}, "ground_state": {"method": "r²SCAN+rVV10", "program": "dft", "energy_above_hull_meV_per_atom": 2}, "notes_on_the_results": {"notes": ["By their coarse meshes of k-points, the list's energies can be several meV off.", "The magnetic order is undecided, since the lowest states are too close to rank with confidence. One of them has opposed spins and no net moment, and the values are for another. The spins lie 8.6 Å or more apart and hardly couple, so they would be paramagnetic at all but the lowest temperatures.", "No state is clearly lower than this one, of those found from three collinear starts. The list's distances and energies, per Cm, are from rougher runs with fewer k-points, on the structure relaxed from parallel spins. With the full k-points, and relaxed only where that promised a gain, the best other state lies 0.2 meV per Cm lower. That is so slight that parallel spins are shown by convention."]}}